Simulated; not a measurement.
{"series": "The (110) films of MoSi2 (C11b), with H on the upper face", "what_changes": "the thickness", "about": "These values are gathered from the members' own records, and the series may have further members that aren't given here. A pair of members is compared in the methods that have both. The methods disagree on it if two put it in opposite orders, each by more than any stated margin, and it's otherwise too close to tell if one is within that margin. Signs are counted likewise. A percentage is null where the mean size is within the margin. Agreement between methods doesn't show that they're right.", "quantities": [{"quantity": "the ballistic conductance per area along [1-1-1], in 1/(fΩ m²)", "methods_and_checks": ["Plane-wave DFT in VASP, for perfect, free-standing cuts through the crystal, relaxed in r²SCAN, and scaled to each other method's lattice. The cover has one atom in each repeat of the bare film, or 5.6 per nm². It's perfectly ordered, so it changes the bands but scatters nothing. Its atoms lie 4.5 Å apart, in rows that are 3.9 Å apart and run at 60° to [1-1-1] and 60° to [1-10]. Sizes are nominal. The ballistic conductance counts the open channels at 300 K, and isn't a resistivity. It hasn't been checked against measurements."], "members": [{"member": "0.68 nm, of Mo3HSi6", "r²SCAN": 0.389, "PBEsol": 0.419, "RPBE": 0.394}, {"member": "1.13 nm, of Mo5HSi10", "r²SCAN": 0.286, "PBEsol": 0.326, "RPBE": 0.309}, {"member": "1.81 nm, of Mo8HSi16", "r²SCAN": 0.225, "PBEsol": 0.251, "RPBE": 0.239}, {"member": "2.94 nm, of Mo13HSi26", "r²SCAN": 0.204, "PBEsol": 0.222, "RPBE": 0.212}], "agreement": {"margin": 0.004, "all methods": {"on_each_member's_sign": {"agree": 4, "disagree": 0}, "on_each_pair's_order": {"agree": 6, "disagree": 0}}, "PBEsol against r²SCAN": {"on_each_member's_sign": {"agree": 4, "disagree": 0}, "on_each_pair's_order": {"agree": 6, "disagree": 0}, "mean_difference": 0.0285, "mean_absolute_difference_as_percent_of_the_mean_size": 10.3, "mean_absolute_difference_in_changes_between_members_as_percent_of_their_mean_size": 11.4}, "RPBE against r²SCAN": {"on_each_member's_sign": {"agree": 4, "disagree": 0}, "on_each_pair's_order": {"agree": 6, "disagree": 0}, "mean_difference": 0.0125, "mean_absolute_difference_as_percent_of_the_mean_size": 4.5, "mean_absolute_difference_in_changes_between_members_as_percent_of_their_mean_size": 9.7}}}, {"quantity": "the ballistic conductance per area along [1-10], in 1/(fΩ m²)", "methods_and_checks": ["Plane-wave DFT in VASP, for perfect, free-standing cuts through the crystal, relaxed in r²SCAN, and scaled to each other method's lattice. The cover has one atom in each repeat of the bare film, or 5.6 per nm². It's perfectly ordered, so it changes the bands but scatters nothing. Its atoms lie 4.5 Å apart, in rows that are 3.9 Å apart and run at 60° to [1-1-1] and 60° to [1-10]. Sizes are nominal. The ballistic conductance counts the open channels at 300 K, and isn't a resistivity. It hasn't been checked against measurements."], "members": [{"member": "0.68 nm, of Mo3HSi6", "r²SCAN": 0.362, "PBEsol": 0.381, "RPBE": 0.366}, {"member": "1.13 nm, of Mo5HSi10", "r²SCAN": 0.281, "PBEsol": 0.326, "RPBE": 0.3}, {"member": "1.81 nm, of Mo8HSi16", "r²SCAN": 0.219, "PBEsol": 0.255, "RPBE": 0.237}, {"member": "2.94 nm, of Mo13HSi26", "r²SCAN": 0.219, "PBEsol": 0.238, "RPBE": 0.224}], "agreement": {"margin": 0.003, "all methods": {"on_each_member's_sign": {"agree": 4, "disagree": 0}, "on_each_pair's_order": {"agree": 5, "disagree": 0, "too_close_to_tell": 1}}, "PBEsol against r²SCAN": {"on_each_member's_sign": {"agree": 4, "disagree": 0}, "on_each_pair's_order": {"agree": 5, "disagree": 0, "too_close_to_tell": 1}, "mean_difference": 0.0297, "mean_absolute_difference_as_percent_of_the_mean_size": 11.0, "mean_absolute_difference_in_changes_between_members_as_percent_of_their_mean_size": 19.3}, "RPBE against r²SCAN": {"on_each_member's_sign": {"agree": 4, "disagree": 0}, "on_each_pair's_order": {"agree": 5, "disagree": 0, "too_close_to_tell": 1}, "mean_difference": 0.0115, "mean_absolute_difference_as_percent_of_the_mean_size": 4.3, "mean_absolute_difference_in_changes_between_members_as_percent_of_their_mean_size": 11.8}}}, {"quantity": "the adsorption energy over half a molecule, in eV", "methods_and_checks": ["Plane-wave DFT in VASP, for perfect, free-standing cuts through the crystal, relaxed in r²SCAN, and scaled to each other method's lattice. The cover has one atom in each repeat of the bare film, or 5.6 per nm². It's perfectly ordered, so it changes the bands but scatters nothing. Its atoms lie 4.5 Å apart, in rows that are 3.9 Å apart and run at 60° to [1-1-1] and 60° to [1-10]. Sizes are nominal. The ballistic conductance counts the open channels at 300 K, and isn't a resistivity. It hasn't been checked against measurements."], "members": [{"member": "0.68 nm, of Mo3HSi6", "r²SCAN": -0.11, "PBEsol": -0.22, "RPBE": 0.02}, {"member": "1.13 nm, of Mo5HSi10", "r²SCAN": -0.24, "PBEsol": -0.36, "RPBE": -0.11}, {"member": "1.81 nm, of Mo8HSi16", "r²SCAN": -0.26, "PBEsol": -0.39, "RPBE": -0.13}, {"member": "2.94 nm, of Mo13HSi26", "r²SCAN": -0.25, "PBEsol": -0.37, "RPBE": -0.12}], "agreement": {"margin": 0.03, "all methods": {"on_each_member's_sign": {"agree": 3, "disagree": 0, "too_close_to_tell": 1}, "on_each_pair's_order": {"agree": 3, "disagree": 0, "too_close_to_tell": 3}}, "PBEsol against r²SCAN": {"on_each_member's_sign": {"agree": 4, "disagree": 0}, "on_each_pair's_order": {"agree": 3, "disagree": 0, "too_close_to_tell": 3}, "mean_difference": -0.12, "mean_absolute_difference_as_percent_of_the_mean_size": 55.8, "mean_absolute_difference_in_changes_between_members_as_percent_of_their_mean_size": 13.0}, "RPBE against r²SCAN": {"on_each_member's_sign": {"agree": 3, "disagree": 0, "too_close_to_tell": 1}, "on_each_pair's_order": {"agree": 3, "disagree": 0, "too_close_to_tell": 3}, "mean_difference": 0.13, "mean_absolute_difference_as_percent_of_the_mean_size": 60.5, "mean_absolute_difference_in_changes_between_members_as_percent_of_their_mean_size": 0.0}}}]}